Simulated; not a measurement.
{"material": "P-42₁m BaTe₃(100) on F-43m AlP(110)", "family": "junctions of semiconductors and insulators", "design": {"substrate": "AlP", "film": "BaTe3", "fit": 1}, "method": "One abrupt interface between two stoichiometric slabs in vacuum, at 0 K, with the film strained to the substrate. Each crystal was relaxed beforehand in r²SCAN+rVV10 in VASP. The learned potential PET-MAD ranked its faces and endings, and with D3 chose the arrangement, and but for a ferromagnet set the film's thinning and inner displacements and each slab's far face, which DFT holds as they are. r²SCAN+rVV10 in our DFT code (PAW, 480 eV, dipole correction) relaxed up to 6 Å on each side of the interface, and the same atoms of each slab alone, for up to three pairs of endings. The values are those of the pair with the highest work of separation less what its two cuts cost in the potential. Band edges are those of the unstrained bulk crystals in HSE06, plus any spin–orbit shift from r²SCAN in VASP, lined up by the atoms' potentials in each slab's middle, and followed to the interface along any field there.", "check_against_measurements": {"summary": "The valence offsets were compared with published measurements on 103 pairs, whatever face was measured, and the conduction offsets on 40, many of them derived from measured gaps. They were 0.91 and 0.93 eV off (root mean square). Half of the valence offsets were within 0.38 eV, but 19 missed by over 1 eV, and the worst by 3.9 eV. Sorted afterwards, those with a face that is said to be made neutral by a partly filled plane, or with a warning of a field, did no better than predicting no change, and those with a gap of over 6 eV were about 1.2 eV off. The work and the dipole are unchecked. About a fifth of the library was added after this comparison: most of its magnets, ordered alloys and semimetals, every crystal of over 24 atoms, and those with Pr, Nd or a noble gas.", "properties": {"valence offset": {"bar": "missed, with a mean error in a change of 0.92 eV, against a bar of 0.35 and 1.76 for predicting no change", "least_change_taken_as_resolved": "0.95 eV"}, "conduction offset": {"bar": "missed, with a mean error in a change of 0.70 eV, against a bar of 0.35 and 1.42 for predicting no change", "least_change_taken_as_resolved": "0.95 eV"}}}, "known_limit": "Our DFT code often warns that a k-mesh, which is shifted off Γ, lacks the crystal's symmetry. For 107 bulk crystals with that warning, the HSE06 gaps were within 0.1 eV of VASP's. Its effect on the slabs is untested.", "warnings": ["Nothing tests whether the two crystals would react, or whether this interface could be grown. Other faces, endings or oxygen contents can give very different values."], "caution": "Some of these results are doubtful; see the notes after them.", "substrate": {"formula": "AlP", "space_group": "F-43m", "lattice_lengths_A": [5.464, 5.464, 5.464], "face": "(110)", "cells_in_the_ending": 1, "outer_planes_before_relaxing": "AlP, AlP at 1.9 Å", "hse06_gap_eV": 2.27, "spin_orbit_coupling_included": false, "bare_ionisation_energy_eV": 6.29, "bare_electron_affinity_eV": 4.03}, "film": {"formula": "BaTe3", "space_group": "P-42_1m", "lattice_lengths_A": [7.971, 7.971, 4.426], "face": "(100)", "cells_in_the_ending": 1, "outer_planes_before_relaxing": "Te, BaTe at 1.6 Å", "hse06_gap_eV": 1.38, "spin_orbit_coupling_included": true, "bare_ionisation_energy_eV": 5.61, "bare_electron_affinity_eV": 4.23}, "fit": "3 cells of BaTe₃(100) on 5 of AlP(110), with [01-1] along [1-11], in 105.5 Å² and 172 atoms; the film is strained by +4.1% and −4.3% in the plane and −0.5% along its normal", "values": {"valence_offset_eV": 0.51, "conduction_offset_eV": -0.37, "work_of_separation_J_per_m2": 0.5, "shortest_distance_across_A": 2.63, "interface_dipole_eV": -0.17, "alignment": "straddling (type I), with the lower conduction edge in BaTe₃ and the higher valence edge in BaTe₃"}, "standard_errors": {}, "definitions": {"valence_offset_eV": "The film's valence edge less the substrate's.", "conduction_offset_eV": "The film's conduction edge less the substrate's.", "work_of_separation_J_per_m2": "The energy to part the interface into two relaxed slabs, with the film still strained.", "shortest_distance_across_A": "The shortest distance between an atom of the substrate and one of the film.", "interface_dipole_eV": "How far joining raises the film's levels against the substrate's, from where a common vacuum level puts them."}, "search": ["the learned potential PET-MAD, with D3's dispersion, relaxed 32 placings, and has a work of separation of 0.48 J/m² for this one", "AlP ends, before relaxing and in one cell of its face, in AlP, AlP at 1.9 Å", "BaTe₃ ends, before relaxing and in one cell of its face, in Te, BaTe at 1.6 Å"], "other_endings": [], "bonding": "shortest distance across 2.63 Å (Te–Al, the film's atom first); contacts within 1.17 times their covalent radii and 0.7 Å of both atoms' shortest: Te–Al 2.8 per nm² at 2.63–2.96 Å, Ba–P 1.9 per nm² at 3.24–3.25 Å, Ba–Al 0.9 per nm² at 3.58 Å", "structure": {"cell_A": [[-7.727, 5.464, 0.0], [-3.863, -10.927, 0.0], [0.0, 0.0, 56.0]], "symbols": "Al P Al P Al P Al P Al P Al P Al P Al P Al P Al P Al P Al P Al P Al P Al P Al P Al P Al P Al P Al P Al P Al P Al P Al P Al P Al P Al P Al P Al P Al P Al P Al P Al P Al P Al P Al P Al P Al P Al P Al P Al P Al P Al P Al P Al P Al P Al P Al P Al P Al P Te Ba Te Te Te Ba Te Te Te Ba Te Te Te Ba Te Te Te Ba Te Te Te Ba Te Te Te Ba Te Te Te Ba Te Te Te Ba Te Te Te Ba Te Te Te Ba Te Te Te Ba Te Te Te Ba Te Te Te Ba Te Te Te Ba Te Te Te Ba Te Te Te Ba Te Te Te Ba Te Te", "substrate_atoms": 100, "positions_from_the_learned_potential_A": [[-5.8, -3.14, 7.21], [-7.73, -4.24, 6.6], [-7.73, -5.46, 8.63], [-5.8, -1.36, 8.72], [-5.79, -2.75, 10.66], [-7.73, -4.12, 10.62], [-7.73, -5.46, 12.57], [-5.8, -1.37, 12.57], [-5.8, -2.73, 14.5], [-7.73, -4.1, 14.5], [-7.73, -5.46, 16.43], [-5.8, -1.37, 16.43], [-5.8, -2.73, 18.36], [-7.73, -4.1, 18.36], [-7.72, -5.47, 20.25], [-5.8, -1.4, 20.33], [-5.7, -2.7, 22.34], [-7.67, -4.06, 22.15], [-7.77, -5.82, 23.61], [-5.69, -1.37, 24.3], [-5.8, 2.33, 7.21], [-7.73, 1.22, 6.6], [-7.73, 0.0, 8.63], [-5.8, 4.1, 8.72], [-5.79, 2.72, 10.66], [-7.73, 1.34, 10.62], [-7.73, 0.0, 12.57], [-9.66, -6.83, 12.57], [-5.8, 2.73, 14.5], [-7.73, 1.37, 14.5], [-7.73, 0.0, 16.43], [-9.66, -6.83, 16.43], [-5.8, 2.73, 18.36], [-7.73, 1.37, 18.36], [-7.71, 0.01, 20.32], [-5.8, 4.09, 20.32], [-5.86, 2.73, 22.3], [-7.76, 1.33, 22.31], [-7.78, -0.29, 24.09], [-5.84, 4.06, 24.34], [-1.94, -3.14, 7.21], [-3.87, -4.24, 6.6], [-3.86, -5.46, 8.63], [-1.93, -1.36, 8.72], [-1.93, -2.75, 10.66], [-3.86, -4.12, 10.62], [-3.86, -5.46, 12.57], [-1.93, -1.37, 12.57], [-1.93, -2.73, 14.5], [-3.86, -4.1, 14.5], [-3.86, -5.46, 16.43], [-1.93, -1.37, 16.43], [-1.93, -2.73, 18.36], [-3.86, -4.1, 18.36], [-3.84, -5.43, 20.32], [-1.95, -1.42, 20.34], [-1.96, -2.75, 22.34], [-3.85, -4.18, 22.35], [-3.76, -5.84, 24.12], [-1.94, -1.35, 24.3], [-5.8, -8.6, 7.21], [-3.87, 1.22, 6.6], [-3.86, 0.0, 8.63], [-5.8, -6.83, 8.72], [-5.79, -8.21, 10.66], [-3.86, 1.34, 10.62], [-3.86, 0.0, 12.57], [-5.8, -6.83, 12.57], [-5.8, -8.2, 14.5], [-3.86, 1.37, 14.5], [-3.86, 0.0, 16.43], [-5.8, -6.83, 16.43], [-5.8, -8.2, 18.36], [-3.86, 1.37, 18.36], [-3.88, -0.04, 20.24], [-5.77, -6.81, 20.26], [-5.83, -8.2, 22.15], [-3.91, 1.42, 22.09], [-3.83, 0.04, 23.94], [-5.85, -6.99, 24.16], [-9.66, -3.14, 7.21], [-3.87, -9.7, 6.6], [-3.86, -10.92, 8.63], [-9.66, -1.36, 8.72], [-9.66, -2.75, 10.66], [-3.86, -9.59, 10.62], [0.0, 0.0, 12.57], [-9.66, -1.37, 12.57], [-9.66, -2.73, 14.5], [-3.86, -9.56, 14.5], [0.0, 0.0, 16.43], [-9.66, -1.37, 16.43], [-9.66, -2.73, 18.36], [-3.86, -9.56, 18.36], [-0.03, -0.04, 20.24], [-9.65, -1.35, 20.26], [-9.63, -2.72, 22.18], [-3.87, -9.52, 22.11], [-7.74, 5.17, 23.66], [-9.6, -1.73, 24.22], [-1.94, -0.79, 49.4], [-4.93, -8.97, 47.4], [-2.99, -3.08, 48.0], [-8.18, -7.48, 46.45], [-2.28, -0.46, 45.27], [-6.8, 3.76, 43.78], [-5.24, -9.13, 43.78], [-3.73, 2.46, 42.23], [-1.71, -1.15, 41.38], [-4.93, -8.96, 39.82], [-2.63, -3.35, 39.81], [-8.01, -7.66, 38.27], [-2.3, -0.41, 37.41], [-6.8, 3.76, 35.85], [-5.24, -9.13, 35.85], [-3.73, 2.46, 34.3], [-1.71, -1.15, 33.45], [-4.93, -8.96, 31.89], [-2.63, -3.35, 31.89], [-8.03, -7.73, 30.32], [-2.17, -0.36, 29.41], [-6.99, 3.86, 28.04], [-4.98, -9.26, 27.75], [-3.52, 2.13, 25.91], [-5.81, -2.61, 49.4], [-4.93, 0.13, 47.4], [-6.85, -4.91, 48.0], [-8.18, 1.62, 46.45], [-6.14, -2.28, 45.27], [-2.94, -3.53, 43.78], [-5.24, -0.03, 43.78], [-7.6, 0.64, 42.23], [-5.57, -2.97, 41.38], [-4.93, 0.15, 39.82], [-6.49, -5.17, 39.81], [-8.01, 1.44, 38.27], [-6.17, -2.23, 37.41], [-2.94, -3.53, 35.85], [-5.24, -0.03, 35.85], [-7.6, 0.64, 34.3], [-5.57, -2.97, 33.45], [-4.93, 0.15, 31.89], [-6.49, -5.17, 31.89], [-7.99, 1.48, 30.39], [-6.41, -2.2, 29.35], [-3.83, -2.04, 26.87], [-5.49, 0.82, 27.6], [-8.1, 0.92, 26.51], [-9.67, -4.43, 49.4], [-8.79, -1.69, 47.4], [-6.85, 4.2, 48.0], [-4.32, -5.66, 46.45], [-10.0, -4.1, 45.27], [-6.8, -5.35, 43.78], [-9.1, -1.85, 43.78], [-3.73, -6.64, 42.23], [-9.43, -4.79, 41.38], [-8.79, -1.67, 39.82], [-6.49, 3.93, 39.81], [-4.14, -5.84, 38.27], [-10.03, -4.05, 37.41], [-6.8, -5.35, 35.85], [-9.1, -1.85, 35.85], [-3.73, -6.64, 34.3], [-9.43, -4.79, 33.45], [-8.79, -1.67, 31.89], [-6.49, 3.93, 31.89], [-4.13, -5.86, 30.4], [-9.99, -4.03, 29.41], [-6.71, -5.4, 28.26], [-8.88, -1.65, 28.07], [-3.7, -5.31, 26.69]], "relaxed_positions_A": [[-5.8, -3.14, 7.21], [-7.73, -4.24, 6.6], [-7.73, -5.46, 8.63], [-5.8, -1.36, 8.72], [-5.79, -2.75, 10.66], [-7.73, -4.12, 10.62], [-7.73, -5.46, 12.57], [-5.8, -1.37, 12.57], [-5.8, -2.73, 14.5], [-7.73, -4.1, 14.5], [-7.73, -5.46, 16.43], [-5.8, -1.37, 16.43], [-5.8, -2.73, 18.36], [-7.73, -4.1, 18.36], [-7.71, -5.48, 20.26], [-5.8, -1.4, 20.33], [-5.7, -2.7, 22.35], [-7.67, -4.06, 22.15], [-7.77, -5.8, 23.64], [-5.7, -1.38, 24.32], [-5.8, 2.33, 7.21], [-7.73, 1.22, 6.6], [-7.73, 0.0, 8.63], [-5.8, 4.1, 8.72], [-5.79, 2.72, 10.66], [-7.73, 1.34, 10.62], [-7.73, 0.0, 12.57], [-9.66, -6.83, 12.57], [-5.8, 2.73, 14.5], [-7.73, 1.37, 14.5], [-7.73, 0.0, 16.43], [-9.66, -6.83, 16.43], [-5.8, 2.73, 18.36], [-7.73, 1.37, 18.36], [-7.71, 0.02, 20.32], [-5.8, 4.08, 20.33], [-5.86, 2.74, 22.31], [-7.76, 1.33, 22.32], [-7.78, -0.29, 24.1], [-5.84, 4.07, 24.35], [-1.94, -3.14, 7.21], [-3.87, -4.24, 6.6], [-3.86, -5.46, 8.63], [-1.93, -1.36, 8.72], [-1.93, -2.75, 10.66], [-3.86, -4.12, 10.62], [-3.86, -5.46, 12.57], [-1.93, -1.37, 12.57], [-1.93, -2.73, 14.5], [-3.86, -4.1, 14.5], [-3.86, -5.46, 16.43], [-1.93, -1.37, 16.43], [-1.93, -2.73, 18.36], [-3.86, -4.1, 18.36], [-3.84, -5.43, 20.33], [-1.95, -1.42, 20.34], [-1.95, -2.74, 22.35], [-3.84, -4.17, 22.36], [-3.74, -5.82, 24.13], [-1.94, -1.34, 24.31], [-5.8, -8.6, 7.21], [-3.87, 1.22, 6.6], [-3.86, 0.0, 8.63], [-5.8, -6.83, 8.72], [-5.79, -8.21, 10.66], [-3.86, 1.34, 10.62], [-3.86, 0.0, 12.57], [-5.8, -6.83, 12.57], [-5.8, -8.2, 14.5], [-3.86, 1.37, 14.5], [-3.86, 0.0, 16.43], [-5.8, -6.83, 16.43], [-5.8, -8.2, 18.36], [-3.86, 1.37, 18.36], [-3.88, -0.04, 20.26], [-5.77, -6.81, 20.26], [-5.83, -8.18, 22.18], [-3.9, 1.43, 22.11], [-3.84, 0.02, 23.94], [-5.85, -6.97, 24.19], [-9.66, -3.14, 7.21], [-3.87, -9.7, 6.6], [-3.86, -10.92, 8.63], [-9.66, -1.36, 8.72], [-9.66, -2.75, 10.66], [-3.86, -9.59, 10.62], [0.0, 0.0, 12.57], [-9.66, -1.37, 12.57], [-9.66, -2.73, 14.5], [-3.86, -9.56, 14.5], [0.0, 0.0, 16.43], [-9.66, -1.37, 16.43], [-9.66, -2.73, 18.36], [-3.86, -9.56, 18.36], [-0.03, -0.03, 20.25], [-9.65, -1.35, 20.26], [-9.62, -2.72, 22.18], [-3.87, -9.51, 22.13], [-7.74, 5.22, 23.72], [-9.6, -1.73, 24.22], [-1.96, -0.83, 49.42], [-4.95, -9.01, 47.43], [-3.0, -3.12, 48.03], [-8.2, -7.52, 46.48], [-2.29, -0.5, 45.3], [-6.82, 3.72, 43.81], [-5.26, -9.17, 43.81], [-3.75, 2.42, 42.26], [-1.72, -1.19, 41.41], [-4.95, -9.0, 39.84], [-2.65, -3.39, 39.84], [-8.02, -7.7, 38.3], [-2.32, -0.45, 37.44], [-6.82, 3.72, 35.88], [-5.26, -9.17, 35.88], [-3.75, 2.42, 34.33], [-1.72, -1.19, 33.48], [-4.95, -9.0, 31.92], [-2.65, -3.39, 31.91], [-8.07, -7.73, 30.34], [-2.16, -0.34, 29.38], [-6.96, 3.84, 28.03], [-5.01, -9.27, 27.7], [-3.55, 2.16, 25.95], [-5.82, -2.65, 49.42], [-4.95, 0.09, 47.43], [-6.87, -4.95, 48.03], [-8.2, 1.58, 46.48], [-6.16, -2.32, 45.3], [-2.96, -3.57, 43.81], [-5.26, -0.07, 43.81], [-7.61, 0.6, 42.26], [-5.59, -3.01, 41.41], [-4.95, 0.11, 39.84], [-6.51, -5.21, 39.84], [-8.02, 1.4, 38.3], [-6.18, -2.27, 37.44], [-2.96, -3.57, 35.88], [-5.26, -0.07, 35.88], [-7.61, 0.6, 34.33], [-5.59, -3.01, 33.48], [-4.95, 0.11, 31.92], [-6.51, -5.21, 31.91], [-8.04, 1.46, 30.4], [-6.35, -2.22, 29.4], [-3.81, -2.05, 26.87], [-5.49, 0.8, 27.63], [-8.11, 0.9, 26.53], [-9.69, -4.47, 49.42], [-8.81, -1.73, 47.43], [-6.87, 4.16, 48.03], [-4.33, -5.7, 46.48], [-10.02, -4.14, 45.3], [-6.82, -5.39, 43.81], [-9.12, -1.89, 43.81], [-3.75, -6.68, 42.26], [-9.45, -4.83, 41.41], [-8.81, -1.71, 39.84], [-6.51, 3.89, 39.84], [-4.16, -5.88, 38.3], [-10.05, -4.1, 37.44], [-6.82, -5.39, 35.88], [-9.12, -1.89, 35.88], [-3.75, -6.68, 34.33], [-9.45, -4.83, 33.48], [-8.81, -1.71, 31.92], [-6.51, 3.89, 31.91], [-4.18, -5.86, 30.41], [-10.01, -4.04, 29.41], [-6.73, -5.38, 28.23], [-8.81, -1.72, 28.1], [-3.67, -5.32, 26.71]], "largest_force_eV_per_A": 0.03}, "notes_on_the_results": {"warnings": ["The interface has rearranged, moving an atom of Ba in BaTe₃ by 2.1 Å. The work includes that, and another search could end elsewhere."]}, "run_times": ["structure search with the learned potential PET-MAD and D3 (172 atoms): 443 s on 16 vCPUs (AMD EPYC).", "r²SCAN+rVV10 potentials and edges of a bulk crystal in our DFT code, 2 runs (2 to 8 atoms): 6 to 12 s each on 16 vCPUs (AMD EPYC).", "HSE06 band edges of a bulk crystal in our DFT code, 2 runs (2 to 8 atoms): 4 to 32 s each on 16 vCPUs (AMD EPYC, Intel Xeon).", "r²SCAN+rVV10 relaxation of a slab in our DFT code, 3 runs (72 to 172 atoms): 26 to 710 s each on 16 vCPUs (AMD EPYC, Intel Xeon).", "r²SCAN+rVV10 single point of a slab in our DFT code, 3 runs (72 to 172 atoms): 50 to 326 s each on 16 vCPUs (AMD EPYC)."]}